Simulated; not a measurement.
{"material": "P2₁/c Ag₂SiS₃(001) on F-43m ScAuSn(100)", "family": "junctions of semiconductors and insulators", "design": {"substrate": "ScAuSn", "film": "Ag2SiS3", "fit": 1}, "method": "One abrupt interface between two stoichiometric slabs in vacuum, at 0 K, with the film strained to the substrate. Indices are on the axes of each space group's standard setting. Each crystal was relaxed beforehand in r²SCAN+rVV10 in VASP. The learned potential PET-MAD ranked its faces and endings, and with D3 chose the arrangement, and but for magnetic metals and some other magnets set the film's thinning and inner displacements and each slab's far face, which DFT holds as they are. r²SCAN+rVV10 in our DFT code (PAW, 480 eV, dipole correction) relaxed up to 6 Å on each side of the interface, and the same atoms of each slab alone, for up to three pairs of endings. The values are those of the pair with the highest work of separation less the cost of its two cuts, which is the potential's less what the bare slabs gain in DFT. Band edges are those of the unstrained bulk crystals in HSE06, plus any spin–orbit shift from r²SCAN in VASP, lined up by the atoms' potentials in each slab's middle, and followed to the interface along any field there.", "check_against_measurements": {"summary": "The valence offsets were compared with published measurements on 103 pairs, whatever face was measured, and the conduction offsets on 40, many of them derived from measured gaps. They were 0.91 and 0.93 eV off (root mean square). Half of the valence offsets were within 0.38 eV, but 19 missed by over 1 eV, and the worst by 3.9 eV. Sorted afterwards, those with a face that is said to be made neutral by a partly filled plane, or with a warning of a field, did no better than predicting no change, and those with a gap of over 6 eV were about 1.2 eV off. The work and the dipole are unchecked. About a fifth of the library was added after this comparison: most of its magnets, ordered alloys and semimetals, every crystal of over 24 atoms, and those with Pr, Nd or a noble gas.", "properties": {"valence offset": {"bar": "missed, with a mean error in a change of 0.92 eV, against a bar of 0.35 and 1.76 for predicting no change", "least_change_taken_as_resolved": "0.95 eV"}, "conduction offset": {"bar": "missed, with a mean error in a change of 0.70 eV, against a bar of 0.35 and 1.42 for predicting no change", "least_change_taken_as_resolved": "0.95 eV"}}}, "known_limit": "Our DFT code often warns that a k-mesh, which is shifted off Γ, lacks the crystal's symmetry. For 107 bulk crystals with that warning, the HSE06 gaps were within 0.1 eV of VASP's. Its effect on the slabs is untested.", "warnings": ["Nothing tests how far the two crystals would react in time, or whether this interface could be grown. Other faces, endings or oxygen contents can give very different values."], "caution": "Some of these results are doubtful; see the notes after them.", "substrate": {"formula": "ScAuSn", "space_group": "F-43m", "lattice_lengths_A": [6.45, 6.45, 6.45], "face": "(100)", "cells_in_the_ending": 2, "outer_planes_before_relaxing": "Au, Sc₂Sn₂ at 1.6 Å", "on_the_relaxed_bare_face": "each element's outermost atom lies at a depth of 0.0 Å for Au, 1.0 Å for Sn and 1.2 Å for Sc", "hse06_gap_eV": 0.16, "r2scan_rvv10_gap_without_spin_orbit_coupling_eV": 0.22, "spin_orbit_coupling_included": true, "bare_ionisation_energy_eV": 3.95, "bare_electron_affinity_eV": 3.8}, "film": {"formula": "Ag2SiS3", "space_group": "P2_1/c", "lattice_lengths_A": [6.587, 6.612, 13.043], "face": "(001)", "cells_in_the_ending": 1, "outer_planes_before_relaxing": "Ag, S₂ at 1.2 Å, Ag at 1.7 Å, Si₂S at 2.8 Å (the cut goes through a plane of Ag₂, and leaves it partly filled, with Ag)", "on_the_relaxed_bare_face": "each element's outermost atom lies at a depth of 0.0 Å for Ag, 0.2 Å for S and 2.0 Å for Si", "note": "The lattice lengths are the unstrained crystal's, and the bare levels the strained film's.", "hse06_gap_eV": 2.51, "r2scan_rvv10_gap_without_spin_orbit_coupling_eV": 1.82, "spin_orbit_coupling_included": true, "bare_ionisation_energy_eV": 6.06, "bare_electron_affinity_eV": 3.55}, "fit": "1 cell of Ag₂SiS₃(001) on 2 of ScAuSn(100), with [010] along [001], in 41.6 Å² and 90 atoms; the film is strained by −2.1% and −2.5% in the plane and +3.2% along its normal", "values": {"valence_offset_eV": -2.21, "conduction_offset_eV": 0.14, "work_of_separation_J_per_m2": 1.46, "shortest_distance_across_A": 2.66, "interface_dipole_eV": -0.1, "alignment": "between types I and II, as the two conduction edges are nearly level"}, "standard_errors": {"interface_dipole_eV": 0.01}, "definitions": {"valence_offset_eV": "The film's valence edge less the substrate's.", "conduction_offset_eV": "The film's conduction edge less the substrate's.", "work_of_separation_J_per_m2": "The energy to part the interface into two relaxed slabs, with the film still strained.", "shortest_distance_across_A": "The shortest distance between an atom of the substrate and one of the film.", "interface_dipole_eV": "How far joining raises the film's levels against the substrate's, from where a common vacuum level puts them.", "standard_errors": "Rough allowances for tied endings, a field in a slab, charge in r²SCAN's bands or a semimetal's gap on the k-mesh. They aren't statistical, and leave out the method's own error."}, "search": ["the learned potential PET-MAD, with D3's dispersion, relaxed 32 placings of 2 pairs of endings, and has a work of separation of 1.50 J/m² for this one", "ScAuSn(100) is made neutral by a partly filled outer plane, and ends, before relaxing and in 2 cells of its face, in Au, Sc₂Sn₂ at 1.6 Å", "Ag₂SiS₃ ends, before relaxing and in one cell of its face, in Ag, S₂ at 1.2 Å, Ag at 1.7 Å, Si₂S at 2.8 Å (the cut goes through a plane of Ag₂, and leaves it partly filled, with Ag)"], "other_endings": ["in the same DFT with Ag₂SiS₃ ending in Ag, S₂ at 1.1 Å, Ag at 1.6 Å, Si₂S at 2.8 Å (the cut goes through a plane of Ag₂, and leaves it partly filled, with Ag), which ranks 0.00 J/m² behind: valence offset −2.21 eV, conduction offset +0.15 eV, dipole −0.09 eV and work of separation 1.46 J/m², with a bare ionisation energy of 6.07 eV for Ag₂SiS₃ and S–Au nearest across (its joined cell's furthest atom, of Ag, moved 0.59 Å; less sure, for next to no gap in the joined cell and states deep in a bare slab's gap)", "another pair of endings ties with the first, in this ranking or in the potential's alone, so its values could have come first"], "bonding": "shortest distance across 2.66 Å (S–Au, the film's atom first); contacts within 1.17 times their covalent radii and 0.7 Å of both atoms' shortest: S–Au 2.4 per nm² at 2.66 Å, Ag–Sn 7.2 per nm² at 2.71–2.93 Å, Ag–Au 2.4 per nm² at 2.77 Å, Ag–Sc 4.8 per nm² at 2.78–2.83 Å, S–Sc 4.8 per nm² at 2.89–2.94 Å", "structure": {"cell_A": [[4.561, 4.561, 0.0], [-4.561, 4.561, 0.0], [0.0, 0.0, 60.48]], "symbols": "Au Sc Sn Sc Sn Au Au Sc Sn Sc Sn Au Au Sc Sn Sc Sn Au Au Sc Sn Sc Sn Au Au Sc Sn Sc Sn Au Au Sc Sn Sc Sn Au Au Sc Sn Sc Sn Au Ag S S Ag S Si Si S Ag S S Ag Ag S S Ag S Si Si S Ag S S Ag Ag S S Ag S Si Si S Ag S S Ag Ag S S Ag S Si Si S Ag S S Ag", "substrate_atoms": 42, "positions_from_the_learned_potential_A": [[-0.0, 2.28, 7.74], [0.0, 8.96, 8.99], [2.1, 6.84, 8.77], [0.0, 4.72, 9.0], [-2.1, 6.84, 8.77], [2.28, 4.56, 10.53], [-2.28, 4.56, 10.52], [-2.28, 6.84, 12.11], [0.0, 4.57, 12.14], [2.28, 6.84, 12.11], [0.0, 9.12, 12.14], [0.0, 2.28, 13.73], [0.0, 6.84, 13.73], [0.0, 0.0, 15.34], [-2.28, 2.28, 15.34], [0.0, 4.56, 15.34], [2.28, 2.28, 15.34], [2.28, 4.56, 16.95], [-2.28, 4.56, 16.95], [2.28, 2.28, 18.56], [-0.0, 4.56, 18.56], [2.28, 6.84, 18.56], [4.56, 4.56, 18.56], [0.0, 2.28, 20.18], [0.0, 6.84, 20.18], [0.0, 0.0, 21.79], [-2.28, 2.28, 21.79], [0.0, 4.56, 21.79], [2.28, 2.28, 21.79], [2.28, 4.56, 23.4], [-2.28, 4.56, 23.4], [2.28, 2.28, 25.0], [-0.0, 4.56, 24.99], [-2.28, 2.28, 24.99], [0.0, 0.0, 25.0], [0.01, 2.27, 26.6], [0.0, 6.85, 26.59], [4.54, 4.56, 28.25], [2.28, 6.8, 28.18], [0.04, 4.56, 28.19], [2.3, 2.37, 28.21], [-2.23, 4.53, 29.59], [-1.52, 3.74, 52.74], [-1.49, 6.11, 52.61], [2.79, 5.91, 52.45], [0.65, 7.0, 51.7], [0.71, 3.26, 50.91], [-2.42, 6.21, 50.74], [-0.71, 1.63, 50.66], [-3.84, 4.6, 50.36], [0.74, 5.13, 49.28], [-1.33, 6.48, 48.97], [-1.78, 1.93, 48.88], [3.1, 4.15, 47.72], [-1.51, 4.21, 47.67], [0.83, 3.86, 46.51], [-3.75, 4.32, 46.47], [-0.51, 1.82, 46.0], [-1.07, 6.36, 45.04], [0.55, 4.94, 44.73], [0.52, 7.8, 44.71], [2.14, 6.38, 44.4], [1.58, 1.79, 43.45], [0.26, 3.85, 42.97], [0.25, 8.87, 42.93], [-1.98, 3.97, 41.77], [2.53, 4.03, 41.73], [-1.69, 6.25, 40.56], [2.41, 6.26, 40.52], [0.35, 7.58, 40.04], [0.36, 3.58, 39.09], [1.8, 1.98, 38.79], [-1.06, 1.97, 38.76], [-4.18, 4.93, 38.45], [0.39, 5.5, 37.5], [-1.68, 6.81, 37.02], [-2.13, 2.27, 36.98], [2.76, 4.49, 35.82], [-1.84, 4.54, 35.78], [0.5, 4.21, 34.53], [-4.08, 4.72, 34.52], [-0.96, 2.19, 34.2], [-1.44, 6.76, 33.08], [0.18, 5.34, 32.82], [0.19, 8.17, 32.81], [1.79, 6.75, 32.46], [1.59, 2.22, 31.04], [-0.11, 4.16, 31.09], [-0.07, 0.23, 31.07], [2.23, 4.69, 29.9]], "relaxed_positions_A": [[-0.0, 2.28, 7.74], [0.0, 8.96, 8.99], [2.1, 6.84, 8.77], [0.0, 4.72, 9.0], [-2.1, 6.84, 8.77], [2.28, 4.56, 10.53], [-2.28, 4.56, 10.52], [-2.28, 6.84, 12.11], [0.0, 4.57, 12.14], [2.28, 6.84, 12.11], [0.0, 9.12, 12.14], [0.0, 2.28, 13.73], [0.0, 6.84, 13.73], [0.0, 0.0, 15.34], [-2.28, 2.28, 15.34], [0.0, 4.56, 15.34], [2.28, 2.28, 15.34], [2.28, 4.56, 16.95], [-2.28, 4.56, 16.95], [2.28, 2.28, 18.56], [0.0, 4.56, 18.56], [2.28, 6.84, 18.56], [4.56, 4.56, 18.56], [0.0, 2.28, 20.18], [0.0, 6.84, 20.18], [0.0, 0.0, 21.79], [-2.28, 2.28, 21.79], [0.0, 4.56, 21.79], [2.28, 2.28, 21.79], [2.28, 4.56, 23.4], [-2.28, 4.56, 23.4], [2.28, 2.28, 25.01], [-0.0, 4.55, 25.0], [-2.28, 2.28, 25.0], [-0.0, -0.0, 25.0], [-0.01, 2.27, 26.61], [0.01, 6.84, 26.6], [4.54, 4.55, 28.25], [2.27, 6.79, 28.22], [0.04, 4.57, 28.21], [2.29, 2.37, 28.22], [-2.25, 4.53, 29.6], [-1.49, 3.76, 52.72], [-1.47, 6.13, 52.6], [2.81, 5.93, 52.43], [0.67, 7.02, 51.69], [0.73, 3.29, 50.9], [-2.4, 6.23, 50.73], [-0.69, 1.65, 50.65], [-3.81, 4.63, 50.34], [0.77, 5.15, 49.26], [-1.3, 6.5, 48.95], [-1.76, 1.95, 48.87], [3.13, 4.17, 47.7], [-1.48, 4.23, 47.66], [0.86, 3.89, 46.49], [-3.73, 4.34, 46.46], [-0.49, 1.84, 45.98], [-1.04, 6.38, 45.02], [0.58, 4.96, 44.72], [0.55, 7.82, 44.69], [2.17, 6.4, 44.39], [1.61, 1.81, 43.44], [0.29, 3.88, 42.95], [0.27, 8.9, 42.92], [-1.95, 3.99, 41.75], [2.56, 4.05, 41.71], [-1.66, 6.27, 40.55], [2.44, 6.29, 40.5], [0.37, 7.61, 40.03], [0.39, 3.6, 39.07], [1.82, 2.01, 38.77], [-1.03, 1.99, 38.74], [-4.16, 4.96, 38.44], [0.42, 5.52, 37.49], [-1.65, 6.83, 37.01], [-2.11, 2.29, 36.97], [2.79, 4.51, 35.8], [-1.82, 4.57, 35.76], [0.51, 4.24, 34.57], [-4.06, 4.71, 34.57], [-0.87, 2.2, 34.09], [-1.42, 6.77, 33.11], [0.2, 5.35, 32.83], [0.2, 8.19, 32.82], [1.8, 6.76, 32.46], [1.63, 2.22, 31.07], [-0.11, 4.15, 31.12], [-0.08, 0.27, 31.12], [2.25, 4.67, 29.9]], "largest_force_eV_per_A": 0.016}, "notes_on_the_results": {"warnings": ["Alone, the slab of ScAuSn has states deep in its gap, as a face that isn't fully reconstructed does. Its bare levels, the dipole and the work may therefore be far from a real surface's, and so may the line-up where the crystals hardly bond.", "Ag₂SiS₃'s bare levels, and so the dipole, are those of its partly filled plane, and may be far from a real surface's. So may the line-up, where the crystals hardly bond.", "The joined cell has next to no gap in r²SCAN, so the offsets depend on how the states there are filled."]}, "run_times": ["structure search with the learned potential PET-MAD and D3 (90 atoms): 214 s on 16 vCPUs (Intel Xeon).", "r²SCAN+rVV10 potentials and edges of a bulk crystal in our DFT code, 2 runs (3 to 24 atoms): 4 to 13 s each on 16 vCPUs (AMD EPYC).", "HSE06 band edges of a bulk crystal in our DFT code (3 atoms): 10 s on 16 vCPUs (AMD EPYC).", "HSE06 band edges of a bulk crystal in our DFT code (24 atoms): 30 s on 60 vCPUs (AMD EPYC).", "r²SCAN+rVV10 relaxation of a slab in our DFT code, 5 runs (42 to 90 atoms): 60 to 659 s each on 16 vCPUs (Intel Xeon).", "r²SCAN+rVV10 single point of a slab in our DFT code, 5 runs (42 to 90 atoms): 38 to 171 s each on 16 vCPUs (Intel Xeon)."]}